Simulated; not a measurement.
{"formula": "FrHgSbTe3", "space_group": "P2_1/m", "property": "orbital make-up of the electronic states", "method": {"name": "r²SCAN+rVV10, with Löwdin's projections of the states", "program": "our DFT code", "known_error": "In our tests on 61 crystals, our DFT code and VASP agreed within 0.05 eV on a centre and 1 point on a share nine times in ten, but another choice of orbitals often changes a share by 10 to 60% of itself, and typically moves a centre by 0.1 eV, or by 0.3 for an early metal's d and 0.7 for a metal's p."}, "notes": ["Our DFT code projects the states on free atoms' orbitals, made orthogonal by Löwdin's method, and our own script averages over energy, so counts and shares are approximate.", "A shell's centre is the mean energy of the middle 80% of its filled states, over all its element's atoms, and its marks are the means around their 10% and 90% points. Its count includes its share of the bonds, so a formally empty shell has one too.", "Energies are from the valence-band top, and states are counted down to −17 eV. A shell may have gaps between its marks, so its centre is a mean and needn't be a level. Weight in a distant band can pull a mark far out, and the centre too.", "The shares of the highest filled and the lowest empty state are means over any states that are degenerate with them. Those within 0.3 eV can differ, since a flatter band nearby can outweigh that state.", "The rest of the states lies in shells that aren't named, such as most elements' outer s, or in no orbital, as between the atoms. Most metals' empty p shells aren't projected on, so their neighbours' counts and shares take in part of that weight.", "These states are calculated without spin–orbit coupling, which would split Hg 5d, Sb 5p and Te 5p.", "The remaining notes are on the crystal's structure and ground state.", "Nearly all the compounds of Fr from which the hull is built are copies of like elements' compounds, so a missing competing phase is likelier than usual.", "Without spin–orbit coupling, a narrow gap in r²SCAN+rVV10 of a compound of Sb, Te, Hg or Tl can be too wide as well as too narrow.", "With spin–orbit coupling a gap in r²SCAN+rVV10 is usually too narrow, so it needn't be nearer the real one than the gap without."], "values": {"filled_shells": {"Hg 5d": {"electrons_per_atom": 10.0, "centre_eV": -6.68, "lower_mark_eV": -7.0, "upper_mark_eV": -6.2}, "Sb 5s": {"electrons_per_atom": 1.9, "centre_eV": -8.38, "lower_mark_eV": -11.9, "upper_mark_eV": -1.4}, "Sb 5p": {"electrons_per_atom": 2.7, "centre_eV": null, "lower_mark_eV": null, "upper_mark_eV": -1.8}, "Te 5s": {"electrons_per_atom": 1.9, "centre_eV": -10.58, "lower_mark_eV": -11.7, "upper_mark_eV": -6.7}, "Te 5p": {"electrons_per_atom": 4.6, "centre_eV": -1.83, "lower_mark_eV": -5.0, "upper_mark_eV": -0.5}}, "shares_within_0.3_eV_of_the_valence_band_top_percent": {"Te 5p": 82, "Sb 5s": 10, "Sb 5p": 2, "Hg 5d": 2, "the rest": 4}, "shares_within_0.3_eV_of_the_conduction_band_bottom_percent": {"Te 5p": 35, "Sb 5p": 26, "Te 5s": 4, "Sb 5s": 2, "the rest": 32}, "shares_of_the_highest_filled_state_percent": {"Te 5p": 80, "Sb 5s": 14, "Sb 5p": 2, "the rest": 4}, "shares_of_the_lowest_empty_state_percent": {"Te 5p": 29, "Sb 5p": 26, "Te 5s": 5, "Sb 5s": 1, "the rest": 38}}, "structure": {"cell": {"a": 9.684, "b": 4.56, "c": 11.169, "beta": 109.9}, "sites": [["Fr", "2e", 0.231, 0.25, 0.2788], ["Hg", "2e", 0.0806, 0.25, 0.63], ["Sb", "2e", 0.6773, 0.25, 0.1181], ["Te", "2e", 0.1117, 0.25, 0.8913], ["Te", "2e", 0.5276, 0.25, 0.8503], ["Te", "2e", 0.7804, 0.25, 0.4401]], "relaxed_in": "r²SCAN+rVV10", "starting_structure": "a guess, made by putting other elements into another crystal's structure, with its cell estimated from like compounds, by learned potentials and a fit to DFT's volumes"}, "ground_state": {"method": "r²SCAN+rVV10", "program": "our DFT code", "energy_above_hull_meV_per_atom": 0, "magnetic_order": "none"}, "notes_on_the_results": {"notes": ["Part of Sb 5p lies far down, among the s bands, which pull its lower mark down to −9.1 eV, and can pull its centre too, which comes out at −3.54 eV, so neither is given as a value."]}, "run_times": {"this_property": ["Our DFT code, r²SCAN+rVV10 single point with density of states (12 atoms, 54 k-points, 432-point k-mesh for the density of states): 72 s on 16 vCPUs (Intel Xeon)."]}}